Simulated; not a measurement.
{"property": "segregation of a dopant, solute or vacancy to a planar fault", "host": "AlAs", "host_structure": "zinc-blende", "fault": "antiphase boundary on (1 1 0)", "guest": "Mn on a site of Al, at a charge of −1", "series": ["Guests on sites of Al at the antiphase boundary on (1 1 0) in zinc-blende AlAs"], "definition": "A segregation energy is that of the cell with the guest at a site, less that with it at the reference, 9.1 Å from the fault's middle. A negative one means that the fault binds the guest. The two elements change places across the boundary, so that as built like atoms bond, as many of each. As the clean fault relaxed, its two sides moved 0.4 Å sideways from the ideal structure's. The cell has a uniform background of opposite charge, and no free carriers. The record is for this charge alone, which needn't be the stable one.", "method": "r²SCAN, with plane waves and PAW, in a fixed periodic cell of 216 sites, in which the faults lie 18 Å apart and the guest 11.4 Å from its images. The learned potential PET-MAD, which knows no charge, relaxed 20 starts, with the guest or its neighbours pushed off each site. r²SCAN relaxed every atom, from each ideal site, shaken and without symmetry. The plane waves faded out smoothly about a cutoff of 480 eV, with Gaussian smearing of 0.01 eV, and energies are taken to zero width. The k-mesh was 2×2×1, shifted off Γ. The DFT code's search for lower electronic states ran on each final structure, and included magnetic ones. HSE06 and PBEsol repeated the main sites as single points on r²SCAN's structures, at 360 and 360 eV. The structures were scaled by 0.999 for PBEsol, which brings the pure host to that functional's own volume. There is no spin–orbit coupling, and no vibration or temperature. Neighbours are listed out to 3.00 Å, or to 1.22 times the nearest one's distance if that is more.", "known_errors": "No segregation energy has been checked against a measurement. Wider or longer cells moved ten guests' energies by 0.003 eV (3%) on average, and at most by 0.019. A search with about three times the starts, and harder shakes, changed one of 32 cases drawn at random by over 0.01 eV: an interstitial H, by 0.08. None of those guests had a lone pair.", "doubts": ["Some of these results are doubtful; see the notes after them."], "segregation_energy_on_the_site_nearest_the_fault's_middle_eV": {"r2SCAN": 0.42, "HSE06": 0.463, "PBEsol": 0.291}, "agreement": "The methods agree on the sign. They span 0.172, or 44% of their mean size.", "lowest_site_near_the_fault": {"height_ang": -3.05, "segregation_energy_eV": {"r2SCAN": -0.092, "HSE06": -0.093, "PBEsol": -0.097}}, "sites": [{"height_ang": -0.99, "segregation_energy_eV": {"r2SCAN": 0.42, "HSE06": 0.463, "PBEsol": 0.291}, "r2SCAN": {"without_the_guest": {"neighbours_ang": "1 As at 2.462, 2 As at 2.484, 1 Al at 2.539"}, "neighbours_ang": "1 As at 2.486, 2 As at 2.497, 1 Al at 2.541", "move_off_the_site_ang": 0.09, "moment_muB": 4.34, "gap_on_a_mesh_that_misses_the_band_edges_eV": 0.57}}, {"height_ang": -3.05, "segregation_energy_eV": {"r2SCAN": -0.092, "HSE06": -0.093, "PBEsol": -0.097}, "r2SCAN": {"without_the_guest": {"neighbours_ang": "2 As at 2.451, 1 As at 2.470, 1 As at 2.492"}, "neighbours_ang": "2 As at 2.503, 1 As at 2.522, 1 As at 2.527", "move_off_the_site_ang": 0.03, "moment_muB": 4.39, "gap_on_a_mesh_that_misses_the_band_edges_eV": 1.07}}, {"height_ang": -5.09, "segregation_energy_eV": {"r2SCAN": 0.019}, "r2SCAN": {"without_the_guest": {"neighbours_ang": "1 As at 2.444, 3 As at 2.457"}, "neighbours_ang": "4 As at 2.502", "move_off_the_site_ang": 0.01, "moment_muB": 4.38, "gap_on_a_mesh_that_misses_the_band_edges_eV": 1.15}}, {"height_ang": -7.07, "segregation_energy_eV": {"r2SCAN": -0.053}, "r2SCAN": {"without_the_guest": {"neighbours_ang": "2 As at 2.458, 2 As at 2.467"}, "neighbours_ang": "2 As at 2.508, 1 As at 2.518, 1 As at 2.523", "move_off_the_site_ang": 0.02, "moment_muB": 4.4, "gap_on_a_mesh_that_misses_the_band_edges_eV": 1.34}}, {"height_ang": 9.09, "role": "the reference", "stands_at_eV": 0.0, "r2SCAN": {"without_the_guest": {"neighbours_ang": "2 As at 2.453, 2 As at 2.460"}, "neighbours_ang": "4 As at 2.505", "move_off_the_site_ang": 0.0, "moment_muB": 4.39, "gap_on_a_mesh_that_misses_the_band_edges_eV": 1.39}}], "clean_fault_r2SCAN": {"energy_mJ_per_m2": 978, "expansion_along_the_normal_ang": 0.1, "volume_for_each_site_ang3": 23.02}, "perfect_crystal_r2SCAN": {"space_group": "F-43m (216)", "unstrained_cell_to_which_the_indices_refer": {"a_ang": 5.679, "b_ang": 5.679, "c_ang": 5.679, "alpha": 90.0, "beta": 90.0, "gamma": 90.0}, "bulk_modulus_at_fixed_shape_and_sites_GPa": 76, "unstrained_gap_eV": 1.81}, "structures_r2SCAN": {"about": "The atoms are those nearest the guest, in Å from it, with z along the fault's normal.", "cell_ang": [[0.0, 11.358, 0.0], [-12.047, 0.0, 0.0], [0.0, 0.0, 36.341]], "at_a_height_of_-0.99_ang": ["Mn 0.000 0.000 0.000", "As 0.000 -1.368 -2.076", "As 2.034 1.449 -0.008", "As -2.034 1.449 -0.008", "Al -0.001 -1.607 1.968", "Al -1.994 -2.732 -1.986", "Al 1.995 -2.732 -1.986", "As -2.021 2.606 2.154", "As 2.022 2.606 2.154", "Al 3.998 -0.019 0.079", "Al -3.998 -0.019 0.079", "Al 0.000 0.069 -4.014", "Al 2.026 2.958 -1.953", "Al -2.026 2.959 -1.953", "As 0.001 -0.372 4.139", "As 1.999 -3.102 2.157", "As -2.000 -3.103 2.157", "Al 0.000 4.041 2.055"], "at_the_reference": ["Mn 0.000 0.000 0.000", "As 2.040 -1.454 0.000", "As 0.000 1.456 -2.039", "As -2.040 -1.454 0.000", "As 0.000 1.456 2.039", "Al 0.000 0.024 -3.988", "Al 0.000 0.025 3.988", "Al -4.000 -0.030 0.000", "Al 4.001 -0.031 0.000", "Al 1.990 2.841 -2.030", "Al -1.989 2.841 -2.030", "Al 1.990 2.841 2.030", "Al -2.023 -2.846 -1.991", "Al -2.023 -2.846 1.992", "Al -1.989 2.841 2.030", "Al 2.023 -2.846 -1.991", "Al 2.023 -2.846 1.992"]}, "notes_on_the_results": {"doubts": ["The two farthest sites differ by 0.053 eV, or 13% of the largest energy near the fault, so the reference is that uncertain."]}, "run_times": ["r²SCAN relaxation of the perfect crystal, in the DFT code (2 atoms): 7 s on 8 vCPUs (AMD EPYC).", "a search of a boundary's structures on the learned potential PET-MAD (36 atoms): 32 s on 16 vCPUs (AMD EPYC).", "r²SCAN relaxation of a fault, with single points of it and of the perfect crystal, in the DFT code (36 atoms): 266 s on 16 vCPUs (AMD EPYC).", "a search of a guest's sites and forms on the learned potential PET-MAD (216 atoms): 138 s on 16 vCPUs (AMD EPYC).", "r²SCAN runs of the wide cell without a guest, in the DFT code, 2 runs (216 atoms): 53 to 139 s each on 16 vCPUs (AMD EPYC, AMD EPYC 9755).", "r²SCAN relaxation and single point of a guest at one site, in the DFT code, 5 runs (216 atoms): 1,124 to 2,788 s each on 16 vCPUs (AMD EPYC, Intel Xeon).", "HSE06 single points on r²SCAN's structures, in the DFT code (216 atoms): 151 s on one H100.", "PBEsol search for the perfect crystal's volume, in the DFT code (2 atoms): 4 s on 8 vCPUs (AMD EPYC).", "PBEsol single points on r²SCAN's structures, in the DFT code, 3 runs (216 atoms): 402 to 503 s each on 16 vCPUs (AMD EPYC, Intel Xeon, Intel Xeon 6975P-C)."]}